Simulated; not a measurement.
{"series": "Solutes and the host's own atoms diffusing along the (10-12)[1-210] symmetric tilt boundary of Ru (hcp)", "what_changes": "the moving element", "about": "These values are gathered from the members' own records, and the series may have further members that aren't given here. A pair of members is compared in the methods that have both. The methods disagree on it if two put it in opposite orders, each by more than any stated margin, and it's otherwise too close to tell if one is within that margin. Signs are counted likewise. A percentage is null where the mean size is within the margin. Agreement between methods doesn't show that they're right.", "quantities": [{"quantity": "activation energy in the easiest direction, in eV", "methods_and_checks": [{"for": ["H", "Li", "Be", "B", "C", "N", "O", "F", "Na", "Mg", "Al", "Si", "P", "S", "Cl", "Ar", "Ca", "Sc", "Ti", "V", "Ni", "Cu", "Zn", "Ga", "Ge", "As", "Se", "Br", "Y", "Zr", "Nb", "Mo", "Ru's own atoms", "Rh", "Pd", "Ag", "In", "Sn", "Sb", "Te", "Hf", "Ta", "W", "Re", "Ir", "Pt", "Pb"], "about": "r²SCAN forms and saddles in the DFT code, from a learned potential's search, with the other methods as single points on those structures, scaled to their own lattices. They're at 0 K, with one defect in a small periodic cell. Each activation energy counts from the lowest state in its own cell, so a boundary that binds the mover can have a higher one than the crystal and still carry more. H, B, C, N and O were made to travel only as interstitials. This sort missed its lab check, of activation energies in metals. Differences between guests in one metal were off by 0.41 eV, or 148% of their measured size. Differences between metals' self-diffusion were off by 0.50 eV, or 54% of their measured size. Most guests' measurements are of the triple product, which includes segregation, and were compared with the route's top over the guest in the perfect crystal. The median of three of our higher-energy boundaries stood for a polycrystal. Each was taken in its easiest direction, though a real polycrystal needs the harder ones too."}, {"for": ["Cr", "Mn", "Co"], "about": "r²SCAN forms and saddles in the DFT code, from a learned potential's search, with the other methods as single points on those structures, scaled to their own lattices. They're at 0 K, with one defect in a small periodic cell. Each activation energy counts from the lowest state in its own cell, so a boundary that binds the mover can have a higher one than the crystal and still carry more. H, B, C, N and O were made to travel only as interstitials. This sort missed its lab check, of activation energies in metals. Differences between guests in one metal were off by 0.41 eV, or 148% of their measured size. Differences between metals' self-diffusion were off by 0.50 eV, or 54% of their measured size. Most guests' measurements are of the triple product, which includes segregation, and were compared with the route's top over the guest in the perfect crystal. The median of three of our higher-energy boundaries stood for a polycrystal. Each was taken in its easiest direction, though a real polycrystal needs the harder ones too."}], "members": [{"member": "H", "r²SCAN": 0.29, "PBEsol": 0.33, "RPBE": 0.27}, {"member": "Li", "r²SCAN": 2.61, "PBEsol": 2.7, "RPBE": 2.54}, {"member": "Be", "r²SCAN": 2.23, "PBEsol": 2.34, "RPBE": 2.09}, {"member": "B", "r²SCAN": 0.86, "PBEsol": 0.89, "RPBE": 0.81}, {"member": "C", "r²SCAN": 0.82, "PBEsol": 0.91, "RPBE": 0.77}, {"member": "N", "r²SCAN": 0.76, "RPBE": 0.68}, {"member": "O", "r²SCAN": 0.85, "PBEsol": 0.83, "RPBE": 0.77}, {"member": "F", "r²SCAN": 1.01, "RPBE": 1.0}, {"member": "Na", "r²SCAN": 3.54, "PBEsol": 3.79, "RPBE": 3.27}, {"member": "Mg", "r²SCAN": 3.71, "PBEsol": 3.9, "RPBE": 3.52}, {"member": "Al", "r²SCAN": 3.6, "PBEsol": 3.78, "RPBE": 3.35}, {"member": "Si", "r²SCAN": 3.42, "PBEsol": 3.66, "RPBE": 3.19}, {"member": "P", "r²SCAN": 2.63, "PBEsol": 2.88, "RPBE": 2.41}, {"member": "S", "r²SCAN": 1.7, "PBEsol": 1.9, "RPBE": 1.53}, {"member": "Cl", "r²SCAN": 2.03, "PBEsol": 2.11, "RPBE": 1.92}, {"member": "Ar", "r²SCAN": 3.28, "PBEsol": 3.48, "RPBE": 3.06}, {"member": "Ca", "r²SCAN": 3.41, "PBEsol": 3.62, "RPBE": 3.18}, {"member": "Sc", "r²SCAN": 3.64, "PBEsol": 3.88, "RPBE": 3.38}, {"member": "Ti", "note": "For Ti as an interstitial, or on a site beside an interstitial Ru atom, at the boundary: in this narrow cell it can travel through its periodic image, by a closed row of displaced atoms or by leaving a part of itself behind, which is no lone defect's route. Such forms, and the hops whose proposed paths do so, were set aside. ", "r²SCAN": 3.66, "PBEsol": 3.84, "RPBE": 3.46}, {"member": "V", "r²SCAN": 3.88, "PBEsol": 4.08, "RPBE": 3.63}, {"member": "Cr", "r²SCAN": 3.66, "PBEsol": 3.9, "RPBE": 3.5}, {"member": "Mn", "r²SCAN": 3.71, "PBEsol": 3.82, "RPBE": 3.51}, {"member": "Co", "r²SCAN": 3.83, "PBEsol": 4.06, "RPBE": 3.64}, {"member": "Ni", "r²SCAN": 3.91, "PBEsol": 4.15, "RPBE": 3.69}, {"member": "Cu", "r²SCAN": 3.65, "PBEsol": 3.95, "RPBE": 3.39}, {"member": "Zn", "r²SCAN": 3.51, "PBEsol": 3.71, "RPBE": 3.26}, {"member": "Ga", "r²SCAN": 3.51, "PBEsol": 3.7, "RPBE": 3.25}, {"member": "Ge", "r²SCAN": 3.41, "PBEsol": 3.61, "RPBE": 3.16}, {"member": "As", "r²SCAN": 3.19, "PBEsol": 3.41, "RPBE": 2.96}, {"member": "Se", "r²SCAN": 2.93, "PBEsol": 3.16, "RPBE": 2.72}, {"member": "Br", "r²SCAN": 2.78, "PBEsol": 3.01, "RPBE": 2.62}, {"member": "Y", "r²SCAN": 3.49, "PBEsol": 3.71, "RPBE": 3.27}, {"member": "Zr", "r²SCAN": 3.66, "PBEsol": 3.88, "RPBE": 3.42}, {"member": "Nb", "r²SCAN": 3.89, "PBEsol": 4.14, "RPBE": 3.64}, {"member": "Mo", "r²SCAN": 3.88, "PBEsol": 4.13, "RPBE": 3.62}, {"member": "Ru's own atoms", "r²SCAN": 3.65, "PBEsol": 3.85, "RPBE": 3.4}, {"member": "Rh", "r²SCAN": 3.8, "PBEsol": 4.01, "RPBE": 3.56}, {"member": "Pd", "r²SCAN": 3.83, "PBEsol": 4.12, "RPBE": 3.57}, {"member": "Ag", "r²SCAN": 3.68, "PBEsol": 3.97, "RPBE": 3.42}, {"member": "In", "r²SCAN": 3.6, "PBEsol": 3.87, "RPBE": 3.35}, {"member": "Sn", "r²SCAN": 3.62, "PBEsol": 3.89, "RPBE": 3.38}, {"member": "Sb", "r²SCAN": 3.44, "PBEsol": 3.67, "RPBE": 3.21}, {"member": "Te", "r²SCAN": 3.19, "PBEsol": 3.41, "RPBE": 2.96}, {"member": "Hf", "r²SCAN": 3.7, "PBEsol": 3.93, "RPBE": 3.44}, {"member": "Ta", "r²SCAN": 3.93, "PBEsol": 4.16, "RPBE": 3.66}, {"member": "W", "r²SCAN": 3.87, "PBEsol": 4.14, "RPBE": 3.62}, {"member": "Re", "r²SCAN": 3.83, "PBEsol": 4.05, "RPBE": 3.58}, {"member": "Ir", "r²SCAN": 3.81, "PBEsol": 4.02, "RPBE": 3.55}, {"member": "Pt", "r²SCAN": 3.85, "PBEsol": 4.15, "RPBE": 3.61}, {"member": "Pb", "r²SCAN": 3.44, "PBEsol": 3.72, "RPBE": 3.21}]}, {"quantity": "segregation energy of the lowest state, in eV (negative where it's bound)", "methods_and_checks": [{"for": ["H", "Li", "Be", "B", "C", "N", "O", "F", "Na", "Mg", "Al", "Si", "P", "S", "Cl", "Ar", "Ca", "Sc", "Ti", "V", "Ni", "Cu", "Zn", "Ga", "Ge", "As", "Se", "Br", "Y", "Zr", "Nb", "Mo", "Rh", "Pd", "Ag", "In", "Sn", "Sb", "Te", "Hf", "Ta", "W", "Re", "Ir", "Pt", "Pb"], "about": "r²SCAN forms and saddles in the DFT code, from a learned potential's search, with the other methods as single points on those structures, scaled to their own lattices. They're at 0 K, with one defect in a small periodic cell. Each activation energy counts from the lowest state in its own cell, so a boundary that binds the mover can have a higher one than the crystal and still carry more. H, B, C, N and O were made to travel only as interstitials. This sort missed its lab check, of activation energies in metals. Differences between guests in one metal were off by 0.41 eV, or 148% of their measured size. Differences between metals' self-diffusion were off by 0.50 eV, or 54% of their measured size. Most guests' measurements are of the triple product, which includes segregation, and were compared with the route's top over the guest in the perfect crystal. The median of three of our higher-energy boundaries stood for a polycrystal. Each was taken in its easiest direction, though a real polycrystal needs the harder ones too."}, {"for": ["Cr", "Mn", "Co"], "about": "r²SCAN forms and saddles in the DFT code, from a learned potential's search, with the other methods as single points on those structures, scaled to their own lattices. They're at 0 K, with one defect in a small periodic cell. Each activation energy counts from the lowest state in its own cell, so a boundary that binds the mover can have a higher one than the crystal and still carry more. H, B, C, N and O were made to travel only as interstitials. This sort missed its lab check, of activation energies in metals. Differences between guests in one metal were off by 0.41 eV, or 148% of their measured size. Differences between metals' self-diffusion were off by 0.50 eV, or 54% of their measured size. Most guests' measurements are of the triple product, which includes segregation, and were compared with the route's top over the guest in the perfect crystal. The median of three of our higher-energy boundaries stood for a polycrystal. Each was taken in its easiest direction, though a real polycrystal needs the harder ones too."}], "members": [{"member": "H", "r²SCAN": -0.09, "PBEsol": -0.11, "RPBE": -0.08}, {"member": "Li"}, {"member": "Be"}, {"member": "B", "r²SCAN": -0.96, "PBEsol": -1.01, "RPBE": -0.86}, {"member": "C", "r²SCAN": -0.82, "PBEsol": -0.84, "RPBE": -0.7}, {"member": "N", "r²SCAN": -1.07, "PBEsol": -1.06, "RPBE": -0.97}, {"member": "O", "r²SCAN": -1.27, "PBEsol": -1.33, "RPBE": -1.19}, {"member": "F", "r²SCAN": -1.14, "RPBE": -1.03}, {"member": "Na", "r²SCAN": -0.97, "PBEsol": -0.97, "RPBE": -0.96}, {"member": "Mg"}, {"member": "Al", "PBEsol": -0.61, "RPBE": -0.54}, {"member": "Si", "r²SCAN": -1.07, "PBEsol": -1.08, "RPBE": -1.0}, {"member": "P", "r²SCAN": -1.5, "PBEsol": -1.52, "RPBE": -1.41}, {"member": "S", "r²SCAN": -1.45, "PBEsol": -1.53, "RPBE": -1.32}, {"member": "Cl", "PBEsol": -1.09, "RPBE": -0.91}, {"member": "Ar", "r²SCAN": -1.56, "PBEsol": -1.41, "RPBE": -1.46}, {"member": "Ca", "r²SCAN": -1.43, "PBEsol": -1.43, "RPBE": -1.38}, {"member": "Sc", "r²SCAN": -0.85, "PBEsol": -0.88, "RPBE": -0.82}, {"member": "Ti", "note": "For Ti as an interstitial, or on a site beside an interstitial Ru atom, at the boundary: in this narrow cell it can travel through its periodic image, by a closed row of displaced atoms or by leaving a part of itself behind, which is no lone defect's route. Such forms, and the hops whose proposed paths do so, were set aside. ", "r²SCAN": -0.38, "PBEsol": -0.41, "RPBE": -0.37}, {"member": "V", "r²SCAN": -0.42, "PBEsol": -0.42, "RPBE": -0.36}, {"member": "Cr", "r²SCAN": -0.41, "PBEsol": -0.52, "RPBE": -0.45}, {"member": "Mn", "r²SCAN": -0.38, "PBEsol": -0.53, "RPBE": -0.41}, {"member": "Co", "r²SCAN": -0.55, "PBEsol": -0.55, "RPBE": -0.46}, {"member": "Ni"}, {"member": "Cu"}, {"member": "Zn"}, {"member": "Ga", "PBEsol": -0.66}, {"member": "Ge", "r²SCAN": -0.83, "PBEsol": -0.85, "RPBE": -0.75}, {"member": "As", "r²SCAN": -1.03, "PBEsol": -1.05, "RPBE": -0.95}, {"member": "Se", "r²SCAN": -1.09, "PBEsol": -1.12, "RPBE": -0.99}, {"member": "Br", "r²SCAN": -0.86, "PBEsol": -0.87, "RPBE": -0.73}, {"member": "Y", "r²SCAN": -1.51, "PBEsol": -1.52, "RPBE": -1.42}, {"member": "Zr", "r²SCAN": -1.01, "PBEsol": -1.05, "RPBE": -0.94}, {"member": "Nb", "RPBE": -0.53}, {"member": "Mo", "r²SCAN": -0.26, "PBEsol": -0.29, "RPBE": -0.23}, {"member": "Rh", "r²SCAN": -0.09, "PBEsol": -0.08, "RPBE": -0.09}, {"member": "Pd", "r²SCAN": -0.33, "PBEsol": -0.3, "RPBE": -0.33}, {"member": "Ag"}, {"member": "In", "r²SCAN": -0.67, "PBEsol": -0.7, "RPBE": -0.67}, {"member": "Sn", "r²SCAN": -0.5, "PBEsol": -0.55, "RPBE": -0.5}, {"member": "Sb", "r²SCAN": -0.37, "PBEsol": -0.42, "RPBE": -0.38}, {"member": "Te", "r²SCAN": -0.44, "PBEsol": -0.44, "RPBE": -0.41}, {"member": "Hf", "r²SCAN": -0.87, "PBEsol": -0.93, "RPBE": -0.84}, {"member": "Ta", "r²SCAN": -0.51}, {"member": "W", "r²SCAN": -0.2, "PBEsol": -0.25, "RPBE": -0.17}, {"member": "Re", "r²SCAN": -0.05, "PBEsol": -0.05, "RPBE": -0.05}, {"member": "Ir", "r²SCAN": 0.03, "PBEsol": 0.03, "RPBE": 0.03}, {"member": "Pt", "r²SCAN": -0.18, "PBEsol": -0.17, "RPBE": -0.17}, {"member": "Pb", "r²SCAN": -0.81, "PBEsol": -0.85, "RPBE": -0.8}]}, {"quantity": "activation energy in the easiest direction less the perfect crystal's, in eV", "methods_and_checks": [{"for": ["H", "Li", "Be", "B", "C", "N", "O", "F", "Na", "Mg", "Al", "Si", "P", "S", "Cl", "Ar", "Ca", "Sc", "Ti", "V", "Ni", "Cu", "Zn", "Ga", "Ge", "As", "Se", "Br", "Y", "Zr", "Nb", "Mo", "Ru's own atoms", "Rh", "Pd", "Ag", "In", "Sn", "Sb", "Te", "Hf", "Ta", "W", "Re", "Ir", "Pt", "Pb"], "about": "r²SCAN forms and saddles in the DFT code, from a learned potential's search, with the other methods as single points on those structures, scaled to their own lattices. They're at 0 K, with one defect in a small periodic cell. Each activation energy counts from the lowest state in its own cell, so a boundary that binds the mover can have a higher one than the crystal and still carry more. H, B, C, N and O were made to travel only as interstitials. This sort missed its lab check, of activation energies in metals. Differences between guests in one metal were off by 0.41 eV, or 148% of their measured size. Differences between metals' self-diffusion were off by 0.50 eV, or 54% of their measured size. Most guests' measurements are of the triple product, which includes segregation, and were compared with the route's top over the guest in the perfect crystal. The median of three of our higher-energy boundaries stood for a polycrystal. Each was taken in its easiest direction, though a real polycrystal needs the harder ones too."}, {"for": ["Cr", "Mn", "Co"], "about": "r²SCAN forms and saddles in the DFT code, from a learned potential's search, with the other methods as single points on those structures, scaled to their own lattices. They're at 0 K, with one defect in a small periodic cell. Each activation energy counts from the lowest state in its own cell, so a boundary that binds the mover can have a higher one than the crystal and still carry more. H, B, C, N and O were made to travel only as interstitials. This sort missed its lab check, of activation energies in metals. Differences between guests in one metal were off by 0.41 eV, or 148% of their measured size. Differences between metals' self-diffusion were off by 0.50 eV, or 54% of their measured size. Most guests' measurements are of the triple product, which includes segregation, and were compared with the route's top over the guest in the perfect crystal. The median of three of our higher-energy boundaries stood for a polycrystal. Each was taken in its easiest direction, though a real polycrystal needs the harder ones too."}], "members": [{"member": "H", "r²SCAN": -0.23, "PBEsol": -0.25, "RPBE": -0.22}, {"member": "Li", "r²SCAN": -1.78, "PBEsol": -1.76, "RPBE": -1.77}, {"member": "Be", "r²SCAN": -1.26, "PBEsol": -1.28, "RPBE": -1.22}, {"member": "B", "r²SCAN": -0.89, "PBEsol": -0.92, "RPBE": -0.86}, {"member": "C", "PBEsol": -0.67}, {"member": "N", "r²SCAN": -0.24, "PBEsol": -0.29, "RPBE": -0.2}, {"member": "O", "r²SCAN": -0.28, "PBEsol": -0.21, "RPBE": -0.21}, {"member": "F", "r²SCAN": -0.92, "PBEsol": -0.88, "RPBE": -0.95}, {"member": "Na", "r²SCAN": -1.08, "PBEsol": -1.11, "RPBE": -1.02}, {"member": "Mg", "r²SCAN": -1.19, "PBEsol": -1.26, "RPBE": -1.02}, {"member": "Al", "r²SCAN": -1.16, "PBEsol": -1.26, "RPBE": -1.09}, {"member": "Si", "r²SCAN": -0.9, "PBEsol": -0.96, "RPBE": -0.83}, {"member": "P", "r²SCAN": -0.99, "PBEsol": -1.08, "RPBE": -0.94}, {"member": "S", "r²SCAN": -1.29, "PBEsol": -1.33, "RPBE": -1.23}, {"member": "Cl", "r²SCAN": -1.98, "PBEsol": -1.96, "RPBE": -1.9}, {"member": "Ar", "r²SCAN": -0.44, "RPBE": -0.45}, {"member": "Ca", "r²SCAN": -0.92, "PBEsol": -1.0, "RPBE": -0.84}, {"member": "Sc", "PBEsol": -1.19, "RPBE": -1.08}, {"member": "Ti", "note": "For Ti as an interstitial, or on a site beside an interstitial Ru atom, at the boundary: in this narrow cell it can travel through its periodic image, by a closed row of displaced atoms or by leaving a part of itself behind, which is no lone defect's route. Such forms, and the hops whose proposed paths do so, were set aside. ", "r²SCAN": -1.4, "PBEsol": -1.48, "RPBE": -1.26}, {"member": "V", "r²SCAN": -1.08, "RPBE": -1.01}, {"member": "Cr", "r²SCAN": -1.31, "PBEsol": -1.3, "RPBE": -1.09}, {"member": "Mn", "r²SCAN": -1.27, "PBEsol": -1.44, "RPBE": -1.12}, {"member": "Co", "r²SCAN": -0.97, "RPBE": -0.94}, {"member": "Ni", "r²SCAN": -0.9, "PBEsol": -0.96, "RPBE": -0.83}, {"member": "Cu", "r²SCAN": -1.09, "PBEsol": -1.07}, {"member": "Zn", "r²SCAN": -1.2, "PBEsol": -1.28, "RPBE": -1.15}, {"member": "Ga", "r²SCAN": -1.15, "PBEsol": -1.24, "RPBE": -1.1}, {"member": "Ge", "r²SCAN": -1.05, "PBEsol": -1.14, "RPBE": -1.0}, {"member": "As", "r²SCAN": -0.99, "PBEsol": -1.07, "RPBE": -0.94}, {"member": "Se", "r²SCAN": -1.11, "RPBE": -1.06}, {"member": "Br", "r²SCAN": -1.35, "PBEsol": -1.49, "RPBE": -1.29}, {"member": "Y", "r²SCAN": -0.83, "PBEsol": -0.89, "RPBE": -0.75}, {"member": "Zr", "r²SCAN": -1.09, "PBEsol": -1.14, "RPBE": -1.01}, {"member": "Nb", "PBEsol": -1.2, "RPBE": -1.08}, {"member": "Mo", "r²SCAN": -1.38, "PBEsol": -1.42, "RPBE": -1.27}, {"member": "Ru's own atoms", "r²SCAN": -1.62, "PBEsol": -1.72, "RPBE": -1.5}, {"member": "Rh", "r²SCAN": -1.36, "PBEsol": -1.45, "RPBE": -1.24}, {"member": "Pd", "r²SCAN": -1.15, "RPBE": -1.06}, {"member": "Ag", "r²SCAN": -1.12, "RPBE": -1.03}, {"member": "In", "RPBE": -1.08}, {"member": "Sn", "r²SCAN": -1.16, "RPBE": -1.06}, {"member": "Sb", "r²SCAN": -1.3, "PBEsol": -1.34, "RPBE": -1.18}, {"member": "Te", "r²SCAN": -1.33, "PBEsol": -1.42, "RPBE": -1.26}, {"member": "Hf", "r²SCAN": -1.16, "PBEsol": -1.18, "RPBE": -1.07}, {"member": "Ta", "r²SCAN": -1.16, "PBEsol": -1.2, "RPBE": -1.08}, {"member": "W", "r²SCAN": -1.39, "PBEsol": -1.42, "RPBE": -1.28}, {"member": "Re", "r²SCAN": -1.47, "PBEsol": -1.55, "RPBE": -1.36}, {"member": "Ir", "r²SCAN": -1.59, "PBEsol": -1.68, "RPBE": -1.47}, {"member": "Pt", "PBEsol": -1.19, "RPBE": -1.07}, {"member": "Pb", "PBEsol": -1.14}]}, {"quantity": "activation energy of that mover's dilute flux in the easiest direction less the perfect crystal's, in eV (with the segregation energy counted)", "methods_and_checks": [{"for": ["H", "Li", "Be", "B", "C", "N", "O", "F", "Na", "Mg", "Al", "Si", "P", "S", "Cl", "Ar", "Ca", "Sc", "Ti", "V", "Ni", "Cu", "Zn", "Ga", "Ge", "As", "Se", "Br", "Y", "Zr", "Nb", "Mo", "Rh", "Pd", "Ag", "In", "Sn", "Sb", "Te", "Hf", "Ta", "W", "Re", "Ir", "Pt", "Pb"], "about": "r²SCAN forms and saddles in the DFT code, from a learned potential's search, with the other methods as single points on those structures, scaled to their own lattices. They're at 0 K, with one defect in a small periodic cell. Each activation energy counts from the lowest state in its own cell, so a boundary that binds the mover can have a higher one than the crystal and still carry more. H, B, C, N and O were made to travel only as interstitials. This sort missed its lab check, of activation energies in metals. Differences between guests in one metal were off by 0.41 eV, or 148% of their measured size. Differences between metals' self-diffusion were off by 0.50 eV, or 54% of their measured size. Most guests' measurements are of the triple product, which includes segregation, and were compared with the route's top over the guest in the perfect crystal. The median of three of our higher-energy boundaries stood for a polycrystal. Each was taken in its easiest direction, though a real polycrystal needs the harder ones too."}, {"for": ["Cr", "Mn", "Co"], "about": "r²SCAN forms and saddles in the DFT code, from a learned potential's search, with the other methods as single points on those structures, scaled to their own lattices. They're at 0 K, with one defect in a small periodic cell. Each activation energy counts from the lowest state in its own cell, so a boundary that binds the mover can have a higher one than the crystal and still carry more. H, B, C, N and O were made to travel only as interstitials. This sort missed its lab check, of activation energies in metals. Differences between guests in one metal were off by 0.41 eV, or 148% of their measured size. Differences between metals' self-diffusion were off by 0.50 eV, or 54% of their measured size. Most guests' measurements are of the triple product, which includes segregation, and were compared with the route's top over the guest in the perfect crystal. The median of three of our higher-energy boundaries stood for a polycrystal. Each was taken in its easiest direction, though a real polycrystal needs the harder ones too."}], "members": [{"member": "H", "r²SCAN": -0.32, "PBEsol": -0.36, "RPBE": -0.3}, {"member": "Li", "r²SCAN": -2.51, "PBEsol": -2.54, "RPBE": -2.42}, {"member": "Be", "r²SCAN": -2.39, "PBEsol": -2.45, "RPBE": -2.26}, {"member": "B", "r²SCAN": -1.85, "PBEsol": -1.93, "RPBE": -1.72}, {"member": "C", "r²SCAN": -1.46, "PBEsol": -1.5, "RPBE": -1.33}, {"member": "N", "r²SCAN": -1.32, "PBEsol": -1.35}, {"member": "O", "r²SCAN": -1.55, "PBEsol": -1.53, "RPBE": -1.4}, {"member": "F", "r²SCAN": -2.06, "PBEsol": -2.06, "RPBE": -1.98}, {"member": "Na", "r²SCAN": -2.05, "PBEsol": -2.09, "RPBE": -1.97}, {"member": "Mg", "r²SCAN": -1.78, "PBEsol": -1.88, "RPBE": -1.6}, {"member": "Al", "r²SCAN": -1.75, "PBEsol": -1.87, "RPBE": -1.62}, {"member": "Si", "r²SCAN": -1.97, "PBEsol": -2.04, "RPBE": -1.82}, {"member": "P", "r²SCAN": -2.48, "PBEsol": -2.61, "RPBE": -2.35}, {"member": "S", "r²SCAN": -2.74, "PBEsol": -2.86, "RPBE": -2.55}, {"member": "Cl", "r²SCAN": -3.01, "PBEsol": -3.05, "RPBE": -2.81}, {"member": "Ar", "r²SCAN": -2.0, "PBEsol": -2.0, "RPBE": -1.91}, {"member": "Ca", "r²SCAN": -2.36, "PBEsol": -2.43, "RPBE": -2.22}, {"member": "Sc", "r²SCAN": -2.02, "PBEsol": -2.07, "RPBE": -1.9}, {"member": "Ti", "note": "For Ti as an interstitial, or on a site beside an interstitial Ru atom, at the boundary: in this narrow cell it can travel through its periodic image, by a closed row of displaced atoms or by leaving a part of itself behind, which is no lone defect's route. Such forms, and the hops whose proposed paths do so, were set aside. ", "r²SCAN": -1.78, "PBEsol": -1.89, "RPBE": -1.63}, {"member": "V", "r²SCAN": -1.5, "PBEsol": -1.58, "RPBE": -1.37}, {"member": "Cr", "r²SCAN": -1.72, "PBEsol": -1.82, "RPBE": -1.54}, {"member": "Mn", "r²SCAN": -1.65, "PBEsol": -1.97, "RPBE": -1.53}, {"member": "Co", "r²SCAN": -1.52, "PBEsol": -1.68, "RPBE": -1.4}, {"member": "Ni", "r²SCAN": -1.46, "PBEsol": -1.55, "RPBE": -1.31}, {"member": "Cu", "r²SCAN": -1.66, "PBEsol": -1.68, "RPBE": -1.53}, {"member": "Zn", "r²SCAN": -1.76, "PBEsol": -1.87, "RPBE": -1.63}, {"member": "Ga", "r²SCAN": -1.79, "PBEsol": -1.9, "RPBE": -1.66}, {"member": "Ge", "r²SCAN": -1.87, "PBEsol": -1.98, "RPBE": -1.75}, {"member": "As", "r²SCAN": -2.02, "PBEsol": -2.11, "RPBE": -1.88}, {"member": "Se", "r²SCAN": -2.2, "PBEsol": -2.28, "RPBE": -2.04}, {"member": "Br", "r²SCAN": -2.21, "PBEsol": -2.36, "RPBE": -2.03}, {"member": "Y", "r²SCAN": -2.34, "PBEsol": -2.41, "RPBE": -2.18}, {"member": "Zr", "r²SCAN": -2.1, "PBEsol": -2.19, "RPBE": -1.95}, {"member": "Nb", "r²SCAN": -1.75, "PBEsol": -1.82, "RPBE": -1.61}, {"member": "Mo", "r²SCAN": -1.64, "PBEsol": -1.71, "RPBE": -1.5}, {"member": "Rh", "r²SCAN": -1.45, "PBEsol": -1.53, "RPBE": -1.33}, {"member": "Pd", "r²SCAN": -1.48, "PBEsol": -1.47, "RPBE": -1.38}, {"member": "Ag", "r²SCAN": -1.75, "PBEsol": -1.73, "RPBE": -1.65}, {"member": "In", "r²SCAN": -1.84, "PBEsol": -1.88, "RPBE": -1.75}, {"member": "Sn", "r²SCAN": -1.66, "PBEsol": -1.72, "RPBE": -1.56}, {"member": "Sb", "r²SCAN": -1.67, "PBEsol": -1.76, "RPBE": -1.56}, {"member": "Te", "r²SCAN": -1.77, "PBEsol": -1.86, "RPBE": -1.67}, {"member": "Hf", "r²SCAN": -2.03, "PBEsol": -2.11, "RPBE": -1.91}, {"member": "Ta", "r²SCAN": -1.67, "PBEsol": -1.76, "RPBE": -1.56}, {"member": "W", "r²SCAN": -1.59, "PBEsol": -1.66, "RPBE": -1.46}, {"member": "Re", "r²SCAN": -1.52, "PBEsol": -1.6, "RPBE": -1.41}, {"member": "Ir", "r²SCAN": -1.55, "PBEsol": -1.65, "RPBE": -1.44}, {"member": "Pt", "r²SCAN": -1.36, "PBEsol": -1.35, "RPBE": -1.24}, {"member": "Pb", "r²SCAN": -1.95, "PBEsol": -1.99, "RPBE": -1.84}]}]}